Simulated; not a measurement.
{"formula": "CrSbTe", "space_group": "P2_13", "property": "magnetocrystalline anisotropy and orbital moments", "method": {"name": "r²SCAN with spin–orbit coupling, by second variation with a local stand-in for r²SCAN's exchange–correlation kernel in the spins' response", "program": "dft", "known_error": "We haven't tested its orbital moments against measurements."}, "notes": ["The crystal and its order are cubic, so to second order in the coupling no direction is favoured. The fourth-order constant that is left isn't calculated.", "Orbital moments are means over a site's atoms, within atomic spheres, in second variation, and positive where parallel to the atom's spin.", "The finest k-mesh has 54 points, with 165 empty bands and a smearing of 0.05 eV.", "The remaining notes are on the crystal's structure and ground state.", "r²SCAN can choose the wrong magnetic order, or give one to a crystal that really has none."], "caution": "The crystal's structure or ground state is in some doubt; see the notes after the results.", "values": {"anisotropy_constant_MJ_per_m3": null, "spin_magnetisation_T": 0.47, "orbital_moments_μB": {"spins along a": {"Cr": -0.008, "Sb": -0.003, "Te": 0.003}}}, "structure": {"cell": {"a": 6.674}, "sites": [["Cr", "4a", 0.2494, 0.2494, 0.2494], ["Sb", "4a", 0.6262, 0.6262, 0.6262], ["Te", "4a", 0.8705, 0.8705, 0.8705]], "relaxed_in": "r²SCAN", "starting_structure": "a guess, made by putting other elements into a known structure and scaling its cell"}, "ground_state": {"method": "r²SCAN", "program": "dft", "energy_above_hull_meV_per_atom": 39, "magnetic_order": "ferromagnetic"}, "notes_on_the_results": {"notes": ["Spin–orbit coupling is added to the collinear state by second variation. In r²SCAN the spin moments within atomic spheres are Cr 3.16, Sb −0.18, Te −0.10 μB. Without spin–orbit coupling, and on a rough k-mesh, the gap is about 0.6 eV.", "The remaining notes are on the crystal's structure and ground state.", "Without a U, the gap in r²SCAN of a compound with moments on an open d shell can be several times too narrow."]}, "run_times": {"this_property": ["r²SCAN single point with force-theorem magnetic anisotropy (12 atoms, 54 k-points, spin-polarised): 96 s on 4 vCPUs (AMD EPYC)."]}}